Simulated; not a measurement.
{"material": "I4₁/a SrZnF₄(101) on Pmc2₁ InGaN₂(010) [wurtzite (10-10)]", "family": "junctions of semiconductors and insulators", "design": {"substrate": "InGaN2", "film": "SrZnF4", "fit": 1}, "method": "One abrupt interface between two stoichiometric slabs in vacuum, at 0 K, with the film strained to the substrate. Indices are on the axes of each space group's standard setting. Each crystal was relaxed beforehand in r²SCAN+rVV10 in VASP. The learned potential PET-MAD ranked its faces and endings, and with D3 chose the arrangement, and but for magnetic metals and some other magnets set the film's thinning and inner displacements and each slab's far face, which DFT holds as they are. r²SCAN+rVV10 in our DFT code (PAW, 480 eV, dipole correction) relaxed up to 6 Å on each side of the interface, and the same atoms of each slab alone, for up to three pairs of endings. The values are those of the pair with the highest work of separation less the cost of its two cuts, which is the potential's less what the bare slabs gain in DFT. Band edges are those of the unstrained bulk crystals in HSE06, plus any spin–orbit shift from r²SCAN in VASP, lined up by the atoms' potentials in each slab's middle, and followed to the interface along any field there.", "check_against_measurements": {"summary": "The valence offsets were compared with published measurements on 103 pairs, whatever face was measured, and the conduction offsets on 40, many of them derived from measured gaps. They were 0.91 and 0.93 eV off (root mean square). Half of the valence offsets were within 0.38 eV, but 19 missed by over 1 eV, and the worst by 3.9 eV. Sorted afterwards, those with a face that is said to be made neutral by a partly filled plane, or with a warning of a field, did no better than predicting no change, and those with a gap of over 6 eV were about 1.2 eV off. The work and the dipole are unchecked. About a fifth of the library was added after this comparison: most of its magnets, ordered alloys and semimetals, every crystal of over 24 atoms, and those with Pr, Nd or a noble gas.", "properties": {"valence offset": {"bar": "missed, with a mean error in a change of 0.92 eV, against a bar of 0.35 and 1.76 for predicting no change", "least_change_taken_as_resolved": "0.95 eV"}, "conduction offset": {"bar": "missed, with a mean error in a change of 0.70 eV, against a bar of 0.35 and 1.42 for predicting no change", "least_change_taken_as_resolved": "0.95 eV"}}}, "known_limit": "Our DFT code often warns that a k-mesh, which is shifted off Γ, lacks the crystal's symmetry. For 107 bulk crystals with that warning, the HSE06 gaps were within 0.1 eV of VASP's. Its effect on the slabs is untested.", "warnings": ["Under this face, InGaN₂'s ordered cell has planes with unlike shares of In and Ga, where a random alloy's are alike. So its bare levels and the values belong to this ordering and ending, and needn't be the alloy's.", "InGaN₂ is a small ordered cell, which stands for a crystal whose mixed atoms are usually disordered. Its gap and band edges may differ from a random one's by a few tenths of an eV.", "Nothing tests how far the two crystals would react in time, or whether this interface could be grown. Other faces, endings or oxygen contents can give very different values."], "caution": "Some of these results are doubtful; see the notes after them.", "substrate": {"formula": "InGaN2", "space_group": "Pmc2_1", "lattice_lengths_A": [3.341, 5.848, 5.45], "face": "(010)", "cells_in_the_ending": 1, "outer_planes_before_relaxing": "InN, GaN at 1.0 Å, GaN at 2.8 Å", "on_the_relaxed_bare_face": "each element's outermost atom lies at a depth of 0.0 Å for N, 0.2 Å for In and 0.8 Å for Ga", "hse06_gap_eV": 1.59, "r2scan_rvv10_gap_without_spin_orbit_coupling_eV": 0.82, "spin_orbit_coupling_included": true, "bare_ionisation_energy_eV": 5.82, "bare_electron_affinity_eV": 4.23}, "film": {"formula": "SrZnF4", "space_group": "I4_1/a", "lattice_lengths_A": [5.427, 5.427, 11.55], "face": "(101)", "cells_in_the_ending": 1, "outer_planes_before_relaxing": "F, Zn at 0.4 Å, F at 0.8 Å, F at 1.2 Å", "on_the_relaxed_bare_face": "each element's outermost atom lies at a depth of 0.0 Å for F, 0.8 Å for Zn and 1.3 Å for Sr", "note": "The lattice lengths are the unstrained crystal's, and the bare levels the strained film's.", "hse06_gap_eV": 7.66, "r2scan_rvv10_gap_without_spin_orbit_coupling_eV": 5.89, "spin_orbit_coupling_included": true, "bare_ionisation_energy_eV": 9.87, "bare_electron_affinity_eV": 2.22}, "fit": "2 cells of SrZnF₄(101) on 4 of InGaN₂(010), with [010] along [001], in 72.8 Å² and 224 atoms; the film is strained by +4.7% and +0.4% in the plane and −2.4% along its normal", "values": {"valence_offset_eV": -3.66, "conduction_offset_eV": 2.4, "work_of_separation_J_per_m2": 1.53, "shortest_distance_across_A": 1.87, "interface_dipole_eV": 0.39, "alignment": "straddling (type I), with the lower conduction edge in InGaN₂ and the higher valence edge in InGaN₂"}, "standard_errors": {}, "definitions": {"valence_offset_eV": "The film's valence edge less the substrate's.", "conduction_offset_eV": "The film's conduction edge less the substrate's.", "work_of_separation_J_per_m2": "The energy to part the interface into two relaxed slabs, with the film still strained.", "shortest_distance_across_A": "The shortest distance between an atom of the substrate and one of the film.", "interface_dipole_eV": "How far joining raises the film's levels against the substrate's, from where a common vacuum level puts them."}, "search": ["the learned potential PET-MAD, with D3's dispersion, relaxed 32 placings of 2 pairs of endings, and has a work of separation of 1.50 J/m² for this one", "InGaN₂ ends, before relaxing and in one cell of its face, in InN, GaN at 1.0 Å, GaN at 2.8 Å", "SrZnF₄ ends, before relaxing and in one cell of its face, in F, Zn at 0.4 Å, F at 0.8 Å, F at 1.2 Å", "InGaN₂'s indices are on its ordered cell's axes, and its (010) is the (10-10) face of its parent wurtzite"], "other_endings": ["in the same DFT with InGaN₂ ending in GaN, InN at 1.0 Å, which ranks 0.35 J/m² behind: valence offset −3.65 eV, conduction offset +2.42 eV, dipole −0.34 eV and work of separation 1.23 J/m², with a bare ionisation energy of 6.56 eV for InGaN₂ and F–Ga nearest across (its joined cell's furthest atom, of F, moved 1.22 Å; less sure, for a rearranged joined cell and the start of a reaction or of mixing)"], "bonding": "shortest distance across 1.87 Å (Zn–N, the film's atom first); contacts within 1.17 times their covalent radii and 0.7 Å of both atoms' shortest: Zn–N 2.7 per nm² at 1.87–1.92 Å, F–In 5.5 per nm² at 2.11–2.18 Å, Sr–N 2.7 per nm² at 2.73–3.02 Å", "structure": {"cell_A": [[0.0, 5.45, 0.0], [-13.365, 0.0, 0.0], [0.0, 0.0, 56.0]], "symbols": "In N Ga N N Ga N In In N Ga N N Ga N In In N Ga N N Ga N In In N Ga N N Ga N In In N Ga N N Ga N In In N Ga N N Ga N In In N Ga N N Ga N In In N Ga N N Ga N In In N Ga N N Ga N In In N Ga N N Ga N In In N Ga N N Ga N In In N Ga N N Ga N In In N Ga N N Ga N In In N Ga N N Ga N In In N Ga N N Ga N In In N Ga N N Ga N In F Zn F F Sr F F Sr F F Zn F F Zn F F Sr F F Sr F F Zn F F Zn F F Sr F F Sr F F Zn F F Zn F F Sr F F Sr F F Zn F F Zn F F Sr F F Sr F F Zn F F Zn F F Sr F F Sr F F Zn F F Zn F F Sr F F Sr F F Zn F F Zn F F Sr F F Sr F F Zn F", "substrate_atoms": 128, "positions_from_the_learned_potential_A": [[-10.02, 5.25, 7.6], [-10.02, 3.22, 7.37], [-8.35, 2.71, 8.21], [-8.35, 0.78, 8.41], [-8.35, 3.5, 10.06], [-8.35, 5.43, 10.23], [-10.02, 0.57, 11.09], [-10.02, 2.74, 11.13], [-10.02, 5.45, 13.17], [-10.02, 3.28, 13.23], [-8.35, 2.72, 14.14], [-8.35, 0.77, 14.24], [-8.35, 3.5, 15.92], [-8.35, 5.44, 16.02], [-10.02, 0.55, 16.93], [-10.02, 2.72, 16.99], [-10.02, 5.45, 19.02], [-10.02, 3.28, 19.08], [-8.35, 2.72, 19.99], [-8.35, 0.77, 20.09], [-8.35, 3.5, 21.77], [-8.35, 5.44, 21.87], [-10.02, 0.55, 22.78], [-10.02, 2.72, 22.84], [-10.02, 0.02, 24.87], [-10.01, 3.3, 24.92], [-8.33, 2.72, 25.81], [-8.33, 0.78, 25.91], [-8.29, 3.51, 27.58], [-8.3, 0.01, 27.71], [-10.02, 0.7, 28.44], [-10.02, 2.84, 28.58], [-6.68, 5.25, 7.6], [-6.68, 3.22, 7.37], [-5.01, 2.71, 8.21], [-5.01, 0.78, 8.41], [-5.01, 3.5, 10.06], [-5.01, 5.43, 10.23], [-6.68, 0.57, 11.09], [-6.68, 2.74, 11.13], [-6.68, 5.45, 13.17], [-6.68, 3.28, 13.23], [-5.01, 2.72, 14.14], [-5.01, 0.77, 14.24], [-5.01, 3.5, 15.92], [-5.01, 5.44, 16.02], [-6.68, 0.55, 16.93], [-6.68, 2.72, 16.99], [-6.68, 5.45, 19.02], [-6.68, 3.28, 19.08], [-5.01, 2.72, 19.99], [-5.01, 0.77, 20.09], [-5.01, 3.5, 21.77], [-5.01, 5.44, 21.87], [-6.68, 0.55, 22.78], [-6.68, 2.72, 22.84], [-6.66, 5.44, 24.87], [-6.66, 3.27, 24.92], [-5.01, 2.69, 25.84], [-5.0, 0.74, 26.01], [-5.0, 3.42, 27.65], [-5.07, 5.36, 27.81], [-6.71, 0.43, 28.71], [-6.68, 2.52, 28.6], [-3.34, 5.25, 7.6], [-3.34, 3.22, 7.37], [-1.67, 2.71, 8.21], [-1.67, 0.78, 8.41], [-1.67, 3.5, 10.06], [-1.67, 5.43, 10.23], [-3.34, 0.57, 11.09], [-3.34, 2.74, 11.13], [-3.34, 5.45, 13.17], [-3.34, 3.28, 13.23], [-1.67, 2.72, 14.14], [-1.67, 0.77, 14.24], [-1.67, 3.5, 15.92], [-1.67, 5.44, 16.02], [-3.34, 0.55, 16.93], [-3.34, 2.72, 16.99], [-3.34, 5.45, 19.02], [-3.34, 3.28, 19.08], [-1.67, 2.72, 19.99], [-1.67, 0.77, 20.09], [-1.67, 3.5, 21.77], [-1.67, 5.44, 21.87], [-3.34, 0.55, 22.78], [-3.34, 2.72, 22.84], [-3.36, 5.44, 24.87], [-3.36, 3.27, 24.91], [-1.69, 2.73, 25.79], [-1.7, 0.79, 25.93], [-1.72, 3.52, 27.55], [-1.62, 0.01, 27.73], [-3.3, 0.43, 28.72], [-3.31, 2.55, 28.56], [-0.0, 5.25, 7.6], [-13.36, 3.22, 7.37], [-11.69, 2.71, 8.21], [-11.7, 0.78, 8.41], [-11.69, 3.5, 10.06], [-11.69, 5.43, 10.23], [-13.36, 0.57, 11.09], [-13.36, 2.74, 11.13], [0.0, 5.45, 13.17], [0.0, 3.28, 13.23], [-11.69, 2.72, 14.14], [-11.69, 0.77, 14.24], [-11.69, 3.5, 15.92], [-11.69, 5.44, 16.02], [0.0, 0.55, 16.93], [0.0, 2.72, 16.99], [0.0, 5.45, 19.02], [0.0, 3.28, 19.08], [-11.69, 2.72, 19.99], [-11.69, 0.77, 20.09], [-11.69, 3.5, 21.77], [-11.69, 5.44, 21.87], [0.0, 0.55, 22.78], [0.0, 2.72, 22.84], [-0.02, 0.03, 24.86], [-0.01, 3.31, 24.92], [-11.69, 2.77, 25.79], [-11.71, 0.83, 25.89], [-11.69, 3.63, 27.57], [-11.76, 0.13, 27.7], [-0.03, 0.65, 28.62], [-13.36, 2.77, 28.51], [-10.4, 2.88, 48.63], [-9.58, 4.14, 47.6], [-6.22, 1.2, 47.47], [-7.73, 3.84, 47.18], [-5.33, 4.52, 47.06], [-9.84, 0.48, 47.1], [-10.18, 3.22, 45.86], [-7.86, 1.66, 45.88], [-5.59, 2.82, 45.23], [-6.33, 5.43, 44.91], [-10.82, 4.55, 44.53], [-9.36, 0.35, 44.32], [-7.97, 2.96, 43.79], [-6.62, 4.27, 43.38], [-10.85, 3.42, 43.01], [-5.06, 3.46, 42.6], [-9.34, 1.6, 42.2], [-7.16, 0.23, 42.19], [-7.57, 2.94, 41.06], [-5.39, 1.57, 41.05], [-9.67, 5.16, 40.65], [-10.57, 2.47, 40.24], [-8.11, 4.35, 39.88], [-6.81, 0.25, 39.44], [-5.51, 2.92, 39.02], [-10.89, 1.54, 38.59], [-8.43, 3.42, 38.22], [-9.32, 0.73, 37.81], [-6.93, 1.6, 37.41], [-4.74, 0.23, 37.4], [-5.15, 2.94, 36.27], [-9.65, 4.29, 36.26], [-7.26, 5.16, 35.86], [-8.15, 2.47, 35.45], [-5.6, 4.51, 35.21], [-10.99, 2.66, 34.7], [-9.86, 0.13, 34.26], [-8.57, 1.52, 33.84], [-5.93, 3.78, 33.46], [-6.82, 0.98, 33.22], [-10.93, 3.88, 32.68], [-8.68, 3.2, 32.86], [-9.24, 0.6, 31.89], [-7.2, 4.75, 31.53], [-4.85, 5.45, 31.42], [-6.21, 2.76, 30.66], [-10.25, 0.49, 30.29], [-9.3, 3.85, 30.31], [-3.71, 0.15, 48.63], [-2.9, 1.42, 47.6], [-12.9, 3.93, 47.47], [-1.04, 1.12, 47.18], [-12.01, 1.8, 47.06], [-3.15, 3.21, 47.1], [-3.5, 0.49, 45.86], [-1.18, 4.39, 45.88], [-12.28, 0.1, 45.23], [-13.01, 2.7, 44.91], [-4.14, 1.83, 44.53], [-2.68, 3.07, 44.32], [-1.29, 0.24, 43.79], [-13.3, 1.54, 43.38], [-4.16, 0.7, 43.01], [-11.74, 0.73, 42.6], [-2.66, 4.33, 42.2], [-0.48, 2.95, 42.19], [-0.89, 0.21, 41.06], [-12.07, 4.29, 41.05], [-2.99, 2.44, 40.65], [-3.88, 5.2, 40.24], [-1.43, 1.63, 39.88], [-0.12, 2.98, 39.44], [-12.19, 0.2, 39.02], [-4.2, 4.27, 38.59], [-1.75, 0.7, 38.22], [-2.64, 3.46, 37.81], [-0.24, 4.33, 37.41], [-11.42, 2.95, 37.4], [-11.84, 0.21, 36.27], [-2.97, 1.57, 36.26], [-0.57, 2.44, 35.86], [-1.47, 5.2, 35.45], [-12.49, 1.48, 34.98], [-4.34, 0.41, 34.61], [-2.77, 2.91, 34.0], [-1.28, 4.16, 33.82], [-12.92, 0.1, 33.56], [-13.31, 2.85, 33.19], [-4.66, 1.99, 32.7], [-2.1, 5.26, 32.15], [-3.42, 3.08, 30.66], [-0.18, 1.1, 31.34], [-11.4, 2.19, 30.81], [-11.84, 4.98, 30.86], [-3.24, 5.06, 30.47], [-0.74, 3.25, 30.41]], "relaxed_positions_A": [[-10.02, 5.25, 7.6], [-10.02, 3.22, 7.37], [-8.35, 2.71, 8.21], [-8.35, 0.78, 8.41], [-8.35, 3.5, 10.06], [-8.35, 5.43, 10.23], [-10.02, 0.57, 11.09], [-10.02, 2.74, 11.13], [-10.02, 5.45, 13.17], [-10.02, 3.28, 13.23], [-8.35, 2.72, 14.14], [-8.35, 0.77, 14.24], [-8.35, 3.5, 15.92], [-8.35, 5.44, 16.02], [-10.02, 0.55, 16.93], [-10.02, 2.72, 16.99], [-10.02, 5.45, 19.02], [-10.02, 3.28, 19.08], [-8.35, 2.72, 19.99], [-8.35, 0.77, 20.09], [-8.35, 3.5, 21.77], [-8.35, 5.44, 21.87], [-10.02, 0.55, 22.78], [-10.02, 2.72, 22.84], [-10.02, 0.02, 24.87], [-10.0, 3.3, 24.93], [-8.33, 2.71, 25.81], [-8.32, 0.77, 25.91], [-8.28, 3.5, 27.59], [-8.3, -0.0, 27.72], [-10.01, 0.7, 28.45], [-10.02, 2.84, 28.58], [-6.68, 5.25, 7.6], [-6.68, 3.22, 7.37], [-5.01, 2.71, 8.21], [-5.01, 0.78, 8.41], [-5.01, 3.5, 10.06], [-5.01, 5.43, 10.23], [-6.68, 0.57, 11.09], [-6.68, 2.74, 11.13], [-6.68, 5.45, 13.17], [-6.68, 3.28, 13.23], [-5.01, 2.72, 14.14], [-5.01, 0.77, 14.24], [-5.01, 3.5, 15.92], [-5.01, 5.44, 16.02], [-6.68, 0.55, 16.93], [-6.68, 2.72, 16.99], [-6.68, 5.45, 19.02], [-6.68, 3.28, 19.08], [-5.01, 2.72, 19.99], [-5.01, 0.77, 20.09], [-5.01, 3.5, 21.77], [-5.01, 5.44, 21.87], [-6.68, 0.55, 22.78], [-6.68, 2.72, 22.84], [-6.65, 5.44, 24.87], [-6.65, 3.27, 24.93], [-5.01, 2.68, 25.84], [-5.0, 0.74, 26.02], [-5.0, 3.42, 27.66], [-5.07, 5.36, 27.82], [-6.71, 0.41, 28.73], [-6.68, 2.51, 28.61], [-3.34, 5.25, 7.6], [-3.34, 3.22, 7.37], [-1.67, 2.71, 8.21], [-1.67, 0.78, 8.41], [-1.67, 3.5, 10.06], [-1.67, 5.43, 10.23], [-3.34, 0.57, 11.09], [-3.34, 2.74, 11.13], [-3.34, 5.45, 13.17], [-3.34, 3.28, 13.23], [-1.67, 2.72, 14.14], [-1.67, 0.77, 14.24], [-1.67, 3.5, 15.92], [-1.67, 5.44, 16.02], [-3.34, 0.55, 16.93], [-3.34, 2.72, 16.99], [-3.34, 5.45, 19.02], [-3.34, 3.28, 19.08], [-1.67, 2.72, 19.99], [-1.67, 0.77, 20.09], [-1.67, 3.5, 21.77], [-1.67, 5.44, 21.87], [-3.34, 0.55, 22.78], [-3.34, 2.72, 22.84], [-3.36, 5.44, 24.88], [-3.36, 3.27, 24.92], [-1.68, 2.73, 25.79], [-1.7, 0.79, 25.94], [-1.71, 3.52, 27.56], [-1.62, 0.01, 27.73], [-3.3, 0.43, 28.73], [-3.3, 2.54, 28.56], [-0.0, 5.25, 7.6], [-13.36, 3.22, 7.37], [-11.69, 2.71, 8.21], [-11.7, 0.78, 8.41], [-11.69, 3.5, 10.06], [-11.69, 5.43, 10.23], [-13.36, 0.57, 11.09], [-13.36, 2.74, 11.13], [0.0, 5.45, 13.17], [0.0, 3.28, 13.23], [-11.69, 2.72, 14.14], [-11.69, 0.77, 14.24], [-11.69, 3.5, 15.92], [-11.69, 5.44, 16.02], [0.0, 0.55, 16.93], [0.0, 2.72, 16.99], [0.0, 5.45, 19.02], [0.0, 3.28, 19.08], [-11.69, 2.72, 19.99], [-11.69, 0.77, 20.09], [-11.69, 3.5, 21.77], [-11.69, 5.44, 21.87], [0.0, 0.55, 22.78], [0.0, 2.72, 22.84], [-0.02, 0.03, 24.86], [-0.01, 3.31, 24.92], [-11.68, 2.76, 25.8], [-11.71, 0.83, 25.89], [-11.69, 3.62, 27.58], [-11.76, 0.12, 27.71], [-0.03, 0.66, 28.63], [-13.35, 2.77, 28.52], [-10.41, 2.86, 48.6], [-9.6, 4.13, 47.57], [-6.23, 1.19, 47.44], [-7.74, 3.83, 47.15], [-5.34, 4.51, 47.04], [-9.85, 0.47, 47.08], [-10.19, 3.21, 45.83], [-7.88, 1.65, 45.85], [-5.61, 2.81, 45.2], [-6.34, 5.41, 44.88], [-10.83, 4.54, 44.51], [-9.38, 0.34, 44.29], [-7.98, 2.95, 43.77], [-6.63, 4.25, 43.35], [-10.86, 3.41, 42.98], [-5.07, 3.45, 42.58], [-9.35, 1.59, 42.18], [-7.17, 0.22, 42.16], [-7.58, 2.93, 41.04], [-5.4, 1.56, 41.02], [-9.69, 5.15, 40.62], [-10.58, 2.46, 40.22], [-8.12, 4.34, 39.85], [-6.82, 0.24, 39.42], [-5.52, 2.91, 38.99], [-10.9, 1.53, 38.56], [-8.44, 3.41, 38.19], [-9.34, 0.72, 37.79], [-6.94, 1.59, 37.39], [-4.75, 0.22, 37.37], [-5.17, 2.93, 36.24], [-9.67, 4.28, 36.23], [-7.27, 5.15, 35.83], [-8.16, 2.46, 35.43], [-5.62, 4.5, 35.16], [-11.0, 2.66, 34.69], [-9.88, 0.14, 34.26], [-8.58, 1.52, 33.8], [-5.96, 3.75, 33.44], [-6.82, 0.95, 33.22], [-10.93, 3.87, 32.66], [-8.68, 3.22, 32.87], [-9.24, 0.61, 31.9], [-7.2, 4.75, 31.49], [-4.83, 5.4, 31.45], [-6.23, 2.73, 30.69], [-10.25, 0.47, 30.29], [-9.33, 3.86, 30.34], [-3.73, 0.14, 48.6], [-2.91, 1.41, 47.57], [-12.91, 3.92, 47.44], [-1.06, 1.11, 47.15], [-12.02, 1.79, 47.04], [-3.17, 3.2, 47.08], [-3.51, 0.48, 45.83], [-1.19, 4.37, 45.85], [-12.29, 0.09, 45.2], [-13.02, 2.69, 44.88], [-4.15, 1.82, 44.51], [-2.69, 3.06, 44.29], [-1.3, 0.23, 43.77], [-13.31, 1.53, 43.35], [-4.18, 0.69, 42.98], [-11.75, 0.72, 42.58], [-2.67, 4.32, 42.18], [-0.49, 2.94, 42.16], [-0.9, 0.2, 41.04], [-12.08, 4.28, 41.02], [-3.0, 2.43, 40.62], [-3.9, 5.19, 40.22], [-1.44, 1.62, 39.85], [-0.14, 2.97, 39.42], [-12.2, 0.19, 38.99], [-4.22, 4.25, 38.56], [-1.76, 0.69, 38.19], [-2.65, 3.45, 37.79], [-0.26, 4.32, 37.39], [-11.44, 2.94, 37.37], [-11.85, 0.2, 36.24], [-2.98, 1.56, 36.23], [-0.59, 2.43, 35.83], [-1.48, 5.19, 35.43], [-12.5, 1.48, 34.95], [-4.36, 0.4, 34.6], [-2.79, 2.9, 34.0], [-1.3, 4.15, 33.78], [-12.91, 0.08, 33.54], [-13.32, 2.83, 33.2], [-4.67, 1.98, 32.66], [-2.1, 5.24, 32.17], [-3.43, 3.06, 30.67], [-0.19, 1.08, 31.32], [-11.4, 2.16, 30.83], [-11.86, 4.96, 30.86], [-3.23, 5.04, 30.46], [-0.76, 3.24, 30.42]], "largest_force_eV_per_A": 0.066}, "notes_on_the_results": {"warnings": ["The joined cell has rearranged, moving an atom of F in SrZnF₄ by 2.8 Å, and another search could end elsewhere.", "The crystals have begun to react or mix, and the values include that. These atoms have lost at least half of their shortest bonds to their own crystal, and are bonded to the other: 1 F of SrZnF₄ (from Zn to In)."]}, "run_times": ["structure search with the learned potential PET-MAD and D3 (224 atoms): 617 s on 16 vCPUs (AMD EPYC).", "r²SCAN+rVV10 potentials and edges of a bulk crystal in our DFT code, 2 runs (8 to 12 atoms): 4 to 11 s each on 16 vCPUs (AMD EPYC, Intel Xeon).", "HSE06 band edges of a bulk crystal in our DFT code, 2 runs (8 to 12 atoms): 19 to 22 s each on 16 vCPUs (AMD EPYC).", "r²SCAN+rVV10 relaxation of a slab in our DFT code, 5 runs (96 to 224 atoms): 79 to 2,521 s each on 16 vCPUs (AMD EPYC, Intel Xeon).", "r²SCAN+rVV10 single point of a slab in our DFT code, 5 runs (96 to 224 atoms): 55 to 325 s each on 16 vCPUs (AMD EPYC, Intel Xeon)."]}